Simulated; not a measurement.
{"formula": "La10Ru2Br15", "space_group": "P-1", "property": "altermagnetism and spin splitting", "method": {"name": "r²SCAN+rVV10", "program": "dft", "known_error": "Its classing of a given order agreed with a second analysis for all 137 antiferromagnets in our tests, so it is as sure as the calculated order and structure."}, "notes": ["The remaining notes are on the crystal's structure and ground state.", "r²SCAN+rVV10 can choose the wrong magnetic order, or give one to a crystal that really has none."], "caution": "The crystal's structure or ground state is in some doubt; see the notes after the results.", "structure": {"cell": {"a": 9.618, "b": 10.253, "c": 11.318, "alpha": 91.1, "beta": 65.53, "gamma": 69.35}, "sites": [["La", "2i", 0.1915, 0.423, 0.2818], ["La", "2i", 0.261, 0.0829, 0.0502], ["La", "2i", 0.3238, 0.7367, 0.8136], ["La", "2i", 0.4073, 0.0367, 0.3367], ["La", "2i", 0.4723, 0.679, 0.0959], ["Ru", "2i", 0.4657, 0.1811, 0.127], ["Br", "1a", 0, 0, 0], ["Br", "2i", 0.065, 0.6508, 0.7642], ["Br", "2i", 0.1149, 0.2976, 0.5303], ["Br", "2i", 0.1647, 0.9365, 0.2944], ["Br", "2i", 0.2001, 0.6006, 0.0605], ["Br", "2i", 0.2972, 0.2449, 0.8164], ["Br", "2i", 0.3549, 0.8913, 0.5866], ["Br", "2i", 0.4005, 0.5447, 0.3562]], "relaxed_in": "r²SCAN+rVV10", "starting_structure": "a guess, made by putting other elements into another crystal's structure, and relaxing or resizing it with learned potentials"}, "values": {"is_altermagnet": false, "largest_spin_moment_within_a_sphere_μB": 0.27}, "ground_state": {"method": "r²SCAN+rVV10", "program": "dft", "energy_above_hull_meV_per_atom": 12, "magnetic_order": "antiferromagnetic"}, "notes_on_the_results": {"notes": ["In the calculated order, spins are opposed in all of the La5–Ru pairs at 2.88 Å and in none of the La5–La5 pairs at 3.98 Å. An element's sites are numbered as they come in the structure. The real crystal's pattern can be another.", "It isn't an altermagnet, since a translation takes one spin's atoms to the other's, which makes the two spins' bands the same at every k-point. None of the orders that were searched is one.", "The remaining notes are on the crystal's structure and ground state.", "In r²SCAN+rVV10, a gap as narrow as this crystal's is often half the real one, or less."]}}